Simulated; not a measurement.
{"series": "Light impurities in orthorhombic MoN, at N vacancies", "what_changes": "the guest", "about": "These values are gathered from the members' own records, and the series may have further members that aren't given here. A pair of members is compared in the methods that have both. The methods disagree on it if two put it in opposite orders, each by more than any stated margin, and it's otherwise too close to tell if one is within that margin. Signs are counted likewise. A percentage is null where the mean size is within the margin. Agreement between methods doesn't show that they're right.", "quantities": [{"quantity": "the static solution energy from the guest's element, with the removed atom going to its own pure element, in eV", "methods_and_checks": ["Calculated in VASP, in an ideal crystal, at r²SCAN's structures, which began from learned potentials' searches. The other methods are single points. We found no sound measurement for this sort of guest and host, so these values are unchecked."], "members": [{"member": "H", "note": "The guest's element is taken as H₂ gas. Its own record lists a doubt.", "r²SCAN": 1.88, "r²SCAN+rVV10": 2.01, "PBEsol": 1.72, "RPBE": 1.3}, {"member": "He", "note": "The guest's element is taken as He gas. Its own record lists a doubt.", "r²SCAN": 5.63, "r²SCAN+rVV10": 5.83, "PBEsol": 5.78, "RPBE": 5.13}, {"member": "B", "note": "The guest's element is taken as α-rhombohedral B. Its own record lists a doubt.", "r²SCAN": 1.19, "r²SCAN+rVV10": 1.35, "PBEsol": 1.41, "RPBE": 0.57}, {"member": "C", "note": "The guest's element is taken as diamond, which is not its standard state. Its own record lists a doubt.", "r²SCAN": 0.97, "r²SCAN+rVV10": 1.12, "PBEsol": 1.27, "RPBE": 0.46}, {"member": "O", "note": "The guest's element is taken as O₂ gas. In the lowest interstitial at least one of the host's atoms has left its own site, which may take a high barrier. The values assume that such an atom stays near, though it may go off altogether and leave the guest with a vacancy. By the quicker settings, the guest in the undisturbed crystal lies about 2.4 eV higher, and would have a higher solution energy, a stronger binding to vacancies and perhaps a lower barrier, by up to that much. Its own record lists a doubt.", "r²SCAN": -1.45, "r²SCAN+rVV10": -1.38, "PBEsol": -0.6, "RPBE": -0.99}, {"member": "F", "note": "The guest's element is taken as F₂ gas. Its own record lists a doubt.", "r²SCAN": -0.1, "r²SCAN+rVV10": 0.04, "PBEsol": 0.83, "RPBE": 0.2}, {"member": "P", "note": "The guest's element is taken as P₂ gas, which is not its standard state. Its own record lists a doubt.", "r²SCAN": 1.34, "r²SCAN+rVV10": 1.35, "PBEsol": 1.48, "RPBE": 1.1}, {"member": "S", "note": "The guest's element is taken as S₂ gas, which is not its standard state. Its own record lists a doubt.", "r²SCAN": 1.23, "r²SCAN+rVV10": 1.24, "PBEsol": 1.58, "RPBE": 1.25}, {"member": "Cl", "note": "The guest's element is taken as Cl₂ gas. Its own record lists a doubt.", "r²SCAN": 3.66, "r²SCAN+rVV10": 3.67, "PBEsol": 4.14, "RPBE": 3.82}, {"member": "Ar", "note": "The guest's element is taken as Ar gas. Its own record lists a doubt.", "r²SCAN": 10.74, "r²SCAN+rVV10": 10.78, "PBEsol": 10.9, "RPBE": 10.69}, {"member": "Br", "note": "The guest's element is taken as Br₂ gas, which is not its standard state. Its own record lists a doubt.", "r²SCAN": 6.0, "r²SCAN+rVV10": 6.02, "PBEsol": 6.22, "RPBE": 5.88}, {"member": "I", "note": "The guest's element is taken as I₂ gas, which is not its standard state. Its own record lists a doubt.", "r²SCAN": 9.82, "r²SCAN+rVV10": 9.82, "PBEsol": 9.76, "RPBE": 9.23}], "agreement": {"margin": 0.03, "all methods": {"on_each_member's_sign": {"agree": 11, "disagree": 1}, "on_each_pair's_order": {"agree": 63, "disagree": 2, "too_close_to_tell": 1}}, "r²SCAN+rVV10 against r²SCAN": {"on_each_member's_sign": {"agree": 11, "disagree": 1}, "on_each_pair's_order": {"agree": 64, "disagree": 1, "too_close_to_tell": 1}, "mean_difference": 0.0783, "mean_absolute_difference_as_percent_of_the_mean_size": 2.1, "mean_absolute_difference_in_changes_between_members_as_percent_of_their_mean_size": 1.9}, "PBEsol against r²SCAN": {"on_each_member's_sign": {"agree": 11, "disagree": 1}, "on_each_pair's_order": {"agree": 65, "disagree": 1}, "mean_difference": 0.298, "mean_absolute_difference_as_percent_of_the_mean_size": 9.1, "mean_absolute_difference_in_changes_between_members_as_percent_of_their_mean_size": 8.3}, "RPBE against r²SCAN": {"on_each_member's_sign": {"agree": 11, "disagree": 1}, "on_each_pair's_order": {"agree": 65, "disagree": 1}, "mean_difference": -0.189, "mean_absolute_difference_as_percent_of_the_mean_size": 9.4, "mean_absolute_difference_in_changes_between_members_as_percent_of_their_mean_size": 10.1}}}, {"quantity": "the static binding energy of an interstitial guest to the vacancy, positive where they attract, in eV", "methods_and_checks": ["Calculated in VASP, in an ideal crystal, at r²SCAN's structures, which began from learned potentials' searches. The other methods are single points. We found no sound measurement for this sort of guest and host, so these values are unchecked."], "members": [{"member": "H", "note": "Its own record lists a doubt.", "r²SCAN": 2.16, "r²SCAN+rVV10": 2.21, "PBEsol": 2.49, "RPBE": 2.22}, {"member": "He", "note": "Its own record lists a doubt.", "r²SCAN": 0.68, "r²SCAN+rVV10": 0.72, "PBEsol": 1.3, "RPBE": 0.98}, {"member": "B", "note": "Its own record lists a doubt.", "r²SCAN": 4.31, "r²SCAN+rVV10": 4.45, "PBEsol": 4.41, "RPBE": 4.01}, {"member": "C", "note": "Its own record lists a doubt.", "r²SCAN": 4.45, "r²SCAN+rVV10": 4.59, "PBEsol": 4.57}, {"member": "O", "note": "In the lowest interstitial at least one of the host's atoms has left its own site, which may take a high barrier. The values assume that such an atom stays near, though it may go off altogether and leave the guest with a vacancy. By the quicker settings, the guest in the undisturbed crystal lies about 2.4 eV higher, and would have a higher solution energy, a stronger binding to vacancies and perhaps a lower barrier, by up to that much. Its own record lists a doubt.", "r²SCAN": 4.42, "r²SCAN+rVV10": 4.54, "PBEsol": 4.17, "RPBE": 3.77}, {"member": "F", "note": "Its own record lists a doubt.", "r²SCAN": 3.68, "r²SCAN+rVV10": 3.79, "PBEsol": 3.78, "RPBE": 3.31}, {"member": "P", "note": "Its own record lists a doubt.", "r²SCAN": 4.37, "r²SCAN+rVV10": 4.5, "PBEsol": 4.33, "RPBE": 3.89}, {"member": "S", "note": "Its own record lists a doubt.", "r²SCAN": 4.33, "r²SCAN+rVV10": 4.45, "PBEsol": 4.12, "RPBE": 3.75}, {"member": "Cl", "note": "Its own record lists a doubt.", "r²SCAN": 4.21, "r²SCAN+rVV10": 4.34, "PBEsol": 4.03, "RPBE": 3.62}, {"member": "Ar", "note": "Its own record lists a doubt.", "r²SCAN": 4.08, "r²SCAN+rVV10": 4.22, "PBEsol": 4.03, "RPBE": 3.53}, {"member": "Br", "note": "Its own record lists a doubt.", "r²SCAN": 4.06, "r²SCAN+rVV10": 4.18, "PBEsol": 4.03, "RPBE": 3.59}, {"member": "I", "note": "Its own record lists a doubt.", "r²SCAN+rVV10": 4.17, "PBEsol": 4.02, "RPBE": 3.6}]}]}